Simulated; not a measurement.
{"formula": "RaSrCaMoO6", "space_group": "F-43m", "property": "orbital make-up of the electronic states", "method": {"name": "r²SCAN, with Löwdin's projections of the states", "program": "our DFT code", "known_error": "In our tests on 61 crystals, our DFT code and VASP agreed within 0.05 eV on a centre and 1 point on a share nine times in ten, but another choice of orbitals often changes a share by 10 to 60% of itself, and typically moves a centre by 0.1 eV, or by 0.3 for an early metal's d and 0.7 for a metal's p."}, "notes": ["Our DFT code projects the states on free atoms' orbitals, made orthogonal by Löwdin's method, and our own script averages over energy, so counts and shares are approximate.", "A shell's centre is the mean energy of the middle 80% of its filled states, over all its element's atoms, and its marks are the means around their 10% and 90% points. Its count includes its share of the bonds, so a formally empty shell has one too.", "What a shell has below the lowest energy that is counted, as in the 2s bands of N, O and F, is left out, so its count can be short.", "Energies are from the valence-band top, and states are counted down to −12 eV. A shell may have gaps between its marks, so its centre is a mean and needn't be a level. Weight in a distant band can pull a mark far out, and the centre too.", "The shares of the highest filled and the lowest empty state are means over any states that are degenerate with them. Those within 0.3 eV can differ, since a flatter band nearby can outweigh that state.", "The rest of the states lies in shells that aren't named, such as most elements' outer s, or in no orbital, as between the atoms. Most metals' empty p shells aren't projected on, so their neighbours' counts and shares take in part of that weight.", "The empty d shells of Ra, Sr and Ca are projected on for the shares, and not for the counts.", "The d shells of Ra, Sr and Ca are wide enough to take in part of the neighbours' states, so their weight in the filled states can be too high.", "The values leave out spin–orbit coupling.", "The remaining notes are on the crystal's structure and ground state.", "Nearly all the compounds of Ra from which the hull is built are copies of like elements' compounds, so a missing competing phase is likelier than usual.", "The gap in r²SCAN is typically 20 to 30% too narrow, by our tests."], "structure": {"cell": {"a": 8.374}, "sites": [["Ra", "4a", 0, 0, 0], ["Sr", "4b", 0.5, 0.5, 0.5], ["Ca", "4c", 0.25, 0.25, 0.25], ["Mo", "4d", 0.75, 0.75, 0.75], ["O", "24g", 0.5209, 0.25, 0.25]], "relaxed_in": "r²SCAN", "starting_structure": "a guess, made by putting other elements into another crystal's structure, with its cell estimated from like compounds, by learned potentials and a fit to DFT's volumes"}, "values": {"filled_shells": {"Mo 4d": {"electrons_per_atom": 3.3, "centre_eV": -3.95, "lower_mark_eV": -4.4, "upper_mark_eV": -3.5}, "O 2p": {"electrons_per_atom": 5.1, "centre_eV": -1.78, "lower_mark_eV": -4.1, "upper_mark_eV": -0.4}}, "shares_within_0.3_eV_of_the_valence_band_top_percent": {"O 2p": 97, "Sr 4d": 1, "Ra 6d": 1, "the rest": 1}, "shares_within_0.3_eV_of_the_conduction_band_bottom_percent": {"Mo 4d": 61, "O 2p": 18, "Ca 3d": 8, "Ra 6d": 5, "Sr 4d": 4, "the rest": 4}, "shares_of_the_highest_filled_state_percent": {"O 2p": 99, "the rest": 1}, "shares_of_the_lowest_empty_state_percent": {"Mo 4d": 64, "O 2p": 12, "Ca 3d": 9, "Ra 6d": 5, "Sr 4d": 5, "the rest": 4}}, "ground_state": {"method": "r²SCAN", "program": "our DFT code", "energy_above_hull_meV_per_atom": 43, "magnetic_order": "none"}, "run_times": {"this_property": ["Our DFT code, r²SCAN single point with density of states, 2 runs (10 atoms, 5×5×5 k-mesh, 12×12×12 k-mesh for the density of states): 16 to 17 s each on 16 vCPUs (Intel Xeon).", "Of these, the runs added for the analysis of the shells (methods run: r²SCAN) used 4.5 vCPU-minutes.", "Of these, the runs added for the analysis of the band edges (methods run: r²SCAN) used 4.3 vCPU-minutes.", "A calculation may also rest on runs that weren't added for it."]}}